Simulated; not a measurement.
{"property": "binding of a point defect to a dislocation", "host": "Au", "host_structure": "fcc", "dislocation": "1/2⟨110⟩ edge dislocation", "burgers_vector": "1/2⟨110⟩, 2.89 Å long", "line": "⟨112⟩", "glide_plane": "{111}", "defect": "Mg in place of Au", "series": ["Substitutes for Au, and its vacancy, at the 1/2⟨110⟩ edge dislocation in Au, by defect", "Mg in place of Au at the dislocations of Au, by dislocation", "Substitutional Mg at the 1/2⟨110⟩ edge dislocation in fcc elements, by host"], "definition": "The defect's energy in the perfect crystal less that at its best place found at the core, each over the same cell without it, so that a positive value means attraction. The defect is defined by the atoms added and removed, and may take any shape.", "cell": "A periodic cell of 744 atoms, 10.0 Å long along the line, has two straight dislocations of opposite sign. Each lies 26 Å from the nearest other, and the cell was strained to cancel its mean normal stresses across the line, which leaves shear stresses of up to 0.5 GPa. Like dislocations repeat every 45 Å on a glide plane, which makes a split or spread core narrower than a lone one. One dislocation takes the defect.", "method": "Plane-wave PAW DFT in our DFT code, at 0 K, with no vibrations or spin–orbit coupling. Every run has a cutoff of 330 eV (the middle of its fade, and below the program's default for many elements), with our DFT code's larger frozen core for Au, and Gaussian smearing of 0.25 eV. PBEsol relaxed the structures, at its own lattice. The values in r²SCAN and RPBE are single points on those, scaled to each one's own volume. Each supercell's energy follows our DFT code's search for lower electronic states, magnetic ones included. The reference is a perfect supercell of 288 atoms with the same length along the line. Forces are under 0.02 eV/Å, with the atoms over 12 Å across the line from the defect held, on a 1×1×2 k-mesh that is shifted by a quarter step. Half-shifted meshes of 2×2×6 and 3×3×6 in the two cells, run from the same moments with no new search, change PBEsol's binding by +0.04 eV, which is added to each method's value. They also decide between places within 0.08 eV.", "search": "At the core the learned potential PET-MAD made 38 relaxations, from unlike sites and from random leaps. DFT relaxed 6 structures: the lowest of those and some sites picked for their strain or bonding. The perfect crystal was searched likewise, with 1 in DFT.", "known_errors": "This kind of calculation narrowly missed its check against measurements. r²SCAN gave 9 of 13 bindings within a factor of 1.5 (median error 18%), while H in Al, N in Fe, O in Ta and Ag in Al were 36 to 70% too weak. Differences between like cases had 13 of 16 signs right, but a median error of 53%, where 50% was allowed. That covers only the hosts Al, Fe, Ni, Cu, Ag, Ta and W. In a test with embedded-atom potentials, this cell bound a vacancy 16% more strongly in Al and 26% more strongly in Cu than a cell over twice as wide. In 5 DFT repeats, a line at least half as long again changed the binding by 0.015 eV (3%) on average. In 11 random cases, a search twice as wide and from another seed changed none by over 0.03 eV (3%). On nine bindings in Al, Cu, Mo and W, eight of them in smaller cells, r²SCAN in VASP differed by 0.012 eV (2%) on average, and by at most 0.035 eV (9%). On 27 in Al, Nb and Ta it differed by 0.029 eV (4%) on average, and most for Fe, whose moments differed too: by 0.12 eV (14%) in Ta, and by 0.23 eV in Nb, where our DFT code found no binding. In 58 tests of r²SCAN, PBEsol and RPBE on small cells, these settings gave forces within 0.5% of those at 600 eV with the default cores.", "binding_energy_eV": {"PBEsol": 0.06, "r²SCAN": 0.06, "RPBE": 0.06}, "agreement": "All find attraction. They span 0.00 eV, or 0% of their mean size.", "by_place": {"about": "PBEsol's binding at each unlike place that it relaxed, on the relaxations' mesh, plus the finer meshes' change of the best place's binding. So the other rows can be 0.1 eV off.", "columns": ["x from the core's middle (Å)", "y", "the clean site's volume (% over the crystal's)", "nearest atoms", "binding (eV)"], "rows": [[0.0, 1.5, 4.0, "12 Au at 2.78–3.07 Å", 0.06], [-1.6, 1.5, 4.3, "12 Au at 2.78–3.09 Å", 0.05], [-4.6, 1.5, 5.3, "13 Au at 2.77–3.45 Å", 0.02], [15.3, -0.4, 0.0, "12 Au at 2.84–2.89 Å", -0.02, "between the dislocations"], [-4.2, -0.9, -1.4, "12 Au at 2.72–3.35 Å", -0.06], [-5.6, -0.8, -1.3, "11 Au at 2.73–2.92 Å", -0.08]]}, "structures_in_PBEsol": {"about": "Of the main states. Atoms are given in Å from the guest, with z along the line, and at the core y normal to {111}. The crystal's nearest neighbours are 2.89 Å apart. A Löwdin charge depends on its basis, and suits only a comparison of the two places.", "clean_core": {"atoms_unlike_the_crystal's_by_common_neighbour_analysis_in_5.00_ang_of_line": {"hcp": 10, "other": 9}}, "at_the_core": {"ang_from_the_core's_middle": 1.5, "side": "away from the extra half-plane (stretched)", "clean_site's_Voronoi_volume_percent_over_the_crystal's": 4.0, "nearest_atoms": "12 Au at 2.78–3.07 Å", "ang_off_its_site": 0.03, "host_atoms_that_moved_over_0.3_bonds": 0, "Lowdin_charge_e": 1.05, "moment_added_to_the_cell_muB": 0.0, "atoms": ["Mg 0.00 0.00 0.00", "Au 0.00 -2.30 -1.56", "Au 1.51 2.26 0.70", "Au -1.51 2.27 0.70", "Au -1.37 -2.32 0.97", "Au 1.38 -2.33 0.96", "Au 0.00 2.26 -1.78", "Au -1.54 0.03 2.49", "Au 1.54 0.03 2.50", "Au 1.54 0.02 -2.51", "Au -1.54 0.03 -2.52", "Au 3.07 0.02 -0.03", "Au -3.07 0.03 -0.04", "Au -2.75 -2.36 -1.47", "Au 2.76 -2.37 -1.48", "Au 0.00 2.28 3.21", "Au 0.00 -2.34 3.44", "Au 3.07 2.28 -1.81", "Au -3.06 2.29 -1.81"]}, "in_the_perfect_crystal": {"nearest_atoms": "12 Au at 2.87 Å", "ang_off_its_site": 0.01, "host_atoms_that_moved_over_0.3_bonds": 0, "Lowdin_charge_e": 1.04, "moment_added_to_the_cell_muB": 0.0, "atoms": ["Mg 0.00 0.00 0.00", "Au 1.43 -2.34 -0.83", "Au -1.43 0.00 -2.48", "Au 1.43 0.00 2.48", "Au -1.43 2.34 0.83", "Au 1.43 2.34 0.83", "Au -1.43 -2.34 -0.82", "Au -2.87 0.00 0.00", "Au 2.87 0.00 0.00", "Au 0.00 2.34 -1.66", "Au 1.43 0.00 -2.49", "Au -1.44 0.00 2.49", "Au 0.00 -2.34 1.66", "Au 0.00 -2.36 -3.33", "Au -2.89 2.35 -1.66", "Au 0.00 2.35 3.33", "Au 2.89 2.36 -1.66", "Au 2.89 -2.36 1.67", "Au -2.89 -2.36 1.67"]}}, "run_times": ["PBEsol relaxation of the host alone in the dipole's cell, with a search for lower electronic states, in our DFT code (744 atoms): 308 s on one H100.", "a search of a defect's sites and shapes, with the learned potential PET-MAD, 2 runs (288 to 744 atoms): 106 to 117 s each on 16 vCPUs (Intel Xeon).", "PBEsol relaxation of the defect in the dipole's cell, with a search for lower electronic states, in our DFT code, 6 runs (744 atoms): 254 to 276 s each on one H100.", "PBEsol single point of the host alone in the dipole's cell, on a finer mesh, in our DFT code (744 atoms): 249 s on one H100.", "PBEsol single point of the defect in the dipole's cell, on a finer mesh, in our DFT code, 3 runs (744 atoms): 298 to 301 s each on one H100.", "r²SCAN single point of the defect in the dipole's cell, with a search for lower electronic states, in our DFT code (744 atoms): 389 s on one H100.", "r²SCAN single point of the host alone in the dipole's cell, with a search for lower electronic states, in our DFT code (744 atoms): 338 s on one H100.", "RPBE single point of the defect in the dipole's cell, with a search for lower electronic states, in our DFT code (744 atoms): 235 s on one H100.", "RPBE single point of the host alone in the dipole's cell, with a search for lower electronic states, in our DFT code (744 atoms): 200 s on one H100.", "PBEsol relaxation of the host alone in the perfect supercell, with a search for lower electronic states, in our DFT code (288 atoms): 30 s on one H100.", "PBEsol relaxation of the defect in the perfect supercell, with a search for lower electronic states, in our DFT code (288 atoms): 35 s on one H100.", "PBEsol single point of the host alone in the perfect supercell, on a finer mesh, in our DFT code (288 atoms): 30 s on one H100.", "PBEsol single point of the defect in the perfect supercell, on a finer mesh, in our DFT code (288 atoms): 35 s on one H100.", "r²SCAN single point of the defect in the perfect supercell, with a search for lower electronic states, in our DFT code (288 atoms): 46 s on one H100.", "r²SCAN single point of the host alone in the perfect supercell, with a search for lower electronic states, in our DFT code (288 atoms): 42 s on one H100.", "RPBE single point of the defect in the perfect supercell, with a search for lower electronic states, in our DFT code (288 atoms): 30 s on one H100.", "RPBE single point of the host alone in the perfect supercell, with a search for lower electronic states, in our DFT code (288 atoms): 31 s on one H100."]}